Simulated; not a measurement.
{"formula": "TiNi6Al6", "space_group": "Immm", "property": "orbital make-up of the electronic states", "method": {"name": "r²SCAN, with Löwdin's projections of the states", "program": "our DFT code", "known_error": "In our tests on 61 crystals, our DFT code and VASP agreed within 0.05 eV on a centre and 1 point on a share nine times in ten, but another choice of orbitals often changes a share by 10 to 60% of itself, and typically moves a centre by 0.1 eV, or by 0.3 for an early metal's d and 0.7 for a metal's p."}, "notes": ["Our DFT code projects the states on free atoms' orbitals, made orthogonal by Löwdin's method, and our own script averages over energy, so counts and shares are approximate.", "A shell's centre is the mean energy of the middle 80% of its filled states, over all its element's atoms, and its marks are the means around their 10% and 90% points. Its count includes its share of the bonds, so a formally empty shell has one too.", "Energies are from the Fermi level, and states are counted down to −12 eV, or −17 for Ti 3d and Al 3p. A shell may have gaps between its marks, so its centre is a mean and needn't be a level. Weight in a distant band can pull a mark far out, and the centre too.", "Densities of states are of both spins, and are converged to about 5%, except beside narrow peaks and in dips. Those at the Fermi level are averaged over about 0.1 eV, so beside a steep edge they take in its tail.", "The rest of the states lies in shells that aren't named, such as most elements' outer s, or in no orbital, as between the atoms. Most metals' empty p shells aren't projected on, so their neighbours' counts and shares take in part of that weight.", "The remaining notes are on the crystal's structure and ground state.", "r²SCAN can give a metal moments that are too large, or that the real one lacks, and can choose the wrong order."], "structure": {"cell": {"a": 4.844, "b": 8.101, "c": 8.411}, "sites": [["Ti", "2a", 0, 0, 0], ["Ni", "4h", 0, 0.2622, 0.5], ["Ni", "8k", 0.25, 0.25, 0.25], ["Al", "4g", 0, 0.33, 0], ["Al", "4i", 0, 0, 0.3411], ["Al", "4j", 0.5, 0, 0.1787]], "relaxed_in": "r²SCAN", "starting_structure": "a guess, made by putting other elements into a structure that a learned potential had relaxed, and scaling its cell"}, "values": {"filled_shells": {"Ti 3d": {"electrons_per_atom": 3.0, "centre_eV": -1.78, "lower_mark_eV": -4.8, "upper_mark_eV": -0.3}, "Ni 3d": {"electrons_per_atom": 8.9, "centre_eV": -2.35, "lower_mark_eV": -4.0, "upper_mark_eV": -1.0}, "Al 3p": {"electrons_per_atom": 2.4, "centre_eV": -3.98, "lower_mark_eV": -7.9, "upper_mark_eV": -0.9}}, "states_at_the_fermi_level_per_eV_per_atom": 0.51, "mean_states_per_eV_per_atom_in_ranges_from_the_fermi_level": {"−1.5 to 0 eV": 1.0, "−0.3 to 0 eV": 0.49, "0 to 0.3 eV": 0.59, "0 to 1.5 eV": 0.46}, "shares_at_the_fermi_level_percent": {"Ni 3d": 47, "Al 3p": 27, "Ti 3d": 20, "the rest": 7}, "states_at_the_fermi_level_per_eV_per_atom_of_its_element": {"Ti 3d": 1.3, "Ni 3d": 0.52, "Al 3p": 0.29}}, "ground_state": {"method": "r²SCAN", "program": "our DFT code", "energy_above_hull_meV_per_atom": 95, "magnetic_order": "ferromagnetic"}, "notes_on_the_results": {"notes": ["Within 1.5 eV of the Fermi level the density of states, per eV and atom and averaged over about 0.1 eV, is highest (2.25) at −1.35 eV. It stays above half of that from −1.68 to −1.02 eV, which reaches beyond those 1.5 eV. Within 1.5 eV of the Fermi level it is lowest (0.34) at +1.05 eV."]}, "run_times": {"this_property": ["Our DFT code, r²SCAN single point with density of states (13 atoms, 9×9×9 k-mesh, 16×16×16 k-mesh for the density of states, spin-polarised): 2.0 min on 16 vCPUs (AMD EPYC)."]}}